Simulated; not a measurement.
{"formula": "BaSrGeO4", "space_group": "P2_12_12_1", "property": "effective masses", "method": {"name": "r²SCAN without spin–orbit coupling or phonons, as the bare bands' conductivity masses, averaged over each edge's carriers at 300 K", "program": "The DFT code and BoltzTraP2 26.3.1", "known_error": "We have no test on bands as narrow as its holes', whose masses depend strongly on the functional, and whose real carriers often hop as small polarons, while in our tests the electrons' masses of 12 semiconductors were 8% off HSE06's."}, "notes": ["A carrier's mass is the harmonic mean over directions.", "The distance to the next band is the least at one k-point, among the states within 0.1 eV of the edge.", "Coordinates of k are in the reciprocal axes of the conventional cell.", "The remaining notes are on the crystal's structure and ground state.", "The gap in r²SCAN is typically 20 to 30% too narrow, by our tests."], "structure": {"cell": {"a": 5.917, "b": 7.406, "c": 10.024}, "sites": [["Ba", "4a", 0.0153, 0.0851, 0.419], ["Sr", "4a", 0.018, 0.2475, 0.7995], ["Ge", "4a", 0.0163, 0.5301, 0.4166], ["O", "4a", 0.0049, 0.4154, 0.5713], ["O", "4a", 0.0954, 0.7538, 0.4447], ["O", "4a", 0.2385, 0.4377, 0.3217], ["O", "4a", 0.2376, 0.9879, 0.169]], "relaxed_in": "r²SCAN", "starting_structure": "a guess, made by putting other elements into another crystal's structure, and relaxing or resizing it with learned potentials"}, "values": {"electron_mass_mₑ": 0.42, "electron_masses_by_direction_mₑ": {"along b": 0.41, "along c": 0.42, "along a": 0.43}, "electron_density_of_states_mass_mₑ": 0.41, "effective_density_of_conduction_states_at_300_K_per_cm3": 6.6e+18, "conduction_bottom_at": "Γ", "distance_to_the_next_conduction_band_eV": 0.95, "hole_mass_mₑ": 5.8, "hole_masses_by_direction_mₑ": {"along b": 3.1, "along a": 6.7, "along c": 24}, "hole_density_of_states_mass_mₑ": 8.5, "effective_density_of_valence_states_at_300_K_per_cm3": 6.2e+20, "valence_top_at": "near k = (0.13, 0, 0)", "distance_to_the_next_valence_band_eV": 0.0}, "ground_state": {"method": "r²SCAN", "program": "dft", "energy_above_hull_meV_per_atom": 0, "magnetic_order": "none"}, "run_times": {"this_property": ["r²SCAN single point with band energies, 6 runs (28 atoms, 24 k-points): from 18 s (bands at 30 k-points) to 1.9 min (bands at 320 k-points) on 16 vCPUs (AMD EPYC), summing to 6.0 min.", "r²SCAN single point with band energies (28 atoms, 24 k-points, bands at 1 k-point): 29 s on 4 vCPUs (AMD EPYC).", "BoltzTraP2, band interpolation and Boltzmann transport (28 atoms, 15 bands, 329 irreducible k-points): 16 s on 4 vCPUs (AMD EPYC).", "Together these used 99 vCPU-minutes."]}}